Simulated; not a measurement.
{"formula": "MgPdSi", "space_group": "P2_1/c", "property": "orbital make-up of the electronic states", "method": {"name": "r²SCAN, with Löwdin's projections of the states", "program": "our DFT code", "known_error": "In our tests on 61 crystals, our DFT code and VASP agreed within 0.05 eV on a centre and 1 point on a share nine times in ten, but another choice of orbitals often changes a share by 10 to 60% of itself, and typically moves a centre by 0.1 eV, or by 0.3 for an early metal's d and 0.7 for a metal's p."}, "notes": ["Our DFT code projects the states on free atoms' orbitals, made orthogonal by Löwdin's method, and our own script averages over energy, so counts and shares are approximate.", "A shell's centre is the mean energy of the middle 80% of its filled states, over all its element's atoms, and its marks are the means around their 10% and 90% points. Its count includes its share of the bonds, so a formally empty shell has one too.", "Energies are from the Fermi level, and states are counted down to −12 eV, or −17 for Si 3p. A shell may have gaps between its marks, so its centre is a mean and needn't be a level. Weight in a distant band can pull a mark far out, and the centre too.", "Densities of states are of both spins, and are converged to about 5%, except beside narrow peaks and in dips. Those at the Fermi level are averaged over about 0.1 eV, so beside a steep edge they take in its tail.", "The rest of the states lies in shells that aren't named, such as most elements' outer s, or in no orbital, as between the atoms. Most metals' empty p shells aren't projected on, so their neighbours' counts and shares take in part of that weight."], "structure": {"cell": {"a": 5.57, "b": 5.237, "c": 7.414, "beta": 114.52}, "sites": [["Mg", "4e", 0.2052, 0.1156, 0.3838], ["Pd", "4e", 0.3882, 0.6055, 0.299], ["Si", "4e", 0.1926, 0.6135, 0.5294]], "relaxed_in": "r²SCAN", "starting_structure": "a guess, made by putting other elements into another crystal's structure, and relaxing or resizing it with learned potentials"}, "values": {"filled_shells": {"Pd 4d": {"electrons_per_atom": 9.4, "centre_eV": -4.1, "lower_mark_eV": -5.8, "upper_mark_eV": -2.5}, "Si 3p": {"electrons_per_atom": 3.4, "centre_eV": -3.97, "lower_mark_eV": -7.0, "upper_mark_eV": -0.9}}, "states_at_the_fermi_level_per_eV_per_atom": 0.27, "mean_states_per_eV_per_atom_in_ranges_from_the_fermi_level": {"−1.5 to 0 eV": 0.29, "−0.3 to 0 eV": 0.27, "0 to 0.3 eV": 0.27, "0 to 1.5 eV": 0.26}, "shares_at_the_fermi_level_percent": {"Si 3p": 43, "Pd 4d": 18, "the rest": 39}, "states_at_the_fermi_level_per_eV_per_atom_of_its_element": {"Pd 4d": 0.14, "Si 3p": 0.35}}, "ground_state": {"method": "r²SCAN", "program": "our DFT code", "energy_above_hull_meV_per_atom": 17, "magnetic_order": "none"}, "notes_on_the_results": {"notes": ["Within 1.5 eV of the Fermi level the density of states, per eV and atom and averaged over about 0.1 eV, is highest (0.36) at −0.55 eV. Within 1.5 eV of the Fermi level it is lowest (0.22) at −1.10 eV."]}, "run_times": {"this_property": ["Our DFT code, r²SCAN single point with density of states (12 atoms, 294 k-points, 1,690-point k-mesh for the density of states): 35 s on 16 vCPUs (AMD EPYC)."]}}